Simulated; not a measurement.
{"reaction": "MoH2Cp2 + HCl → MoH2CpCl + CpH", "what": "Protolysis in the gas: the Cl of HCl takes the place of Cp on Mo, and that leaves with its H.", "abbreviations": {"CpH": "cyclopentadiene, C5H6", "Cp": "cyclopentadienyl, C5H5"}, "about": "One reaction of two uncharged molecules in the gas. The first is a precursor for atomic layer or chemical vapour deposition, a fragment of one or the product of its earlier exchanges, and the other a co-reactant, etchant, by-product or radical that it may meet. Such reactions run where doses overlap, and are only analogues of those on a surface. The reaction was listed by rule, so the same pair may react faster in another way, and its molecules may never have been made. Each is taken as a monomer, though some, such as BH3 and many of Al's, dimerise. Formulas show which atoms are joined, and no multiple bonds.", "method": {"program": "PySCF 2.15.1, in Gaussian basis sets with density fitting. Elements beyond Kr have scalar-relativistic core potentials, and lighter ones no relativity.", "search": "The learned potential OrbMol-v2 searched each molecule's shapes, conformers and spins. It sought the path from random guesses with the bonds half made, and by drawing the free molecules together, and followed each saddle down on both sides. Isomers of one complex are taken to interconvert freely.", "structures": "The lowest few forms of each molecule and the lowest path's saddles were relaxed in ωB97X-D3(BJ), in def2-TZVP with def2-SVP on C and H. So were that path's intermediates, and the reactants' complex and the deepest one where the potential binds them by over 34 kJ/mol, in one whole spin. That functional also gave the harmonic vibrations (by finite differences), the dipoles, the Mayer bond orders and the Hirshfeld charges, whose free atoms are spherical, spin-restricted Hartree–Fock ones.", "energies": "Single points on those structures in def2-TZVPD, with no counterpoise correction. ωB97M-V is the main method, and each molecule has the spin that is lowest in it. Open shells are unrestricted, and so is a singlet saddle, pair's complex or molecule with a partly filled d shell, where ωB97X-D3(BJ) finds that lower. Those states were tested for stability only in that functional, from which the others start. The d⁰ molecules of Cr, Ru and Os were tested too, unless a doubt says otherwise, but are taken as open shells only where all four functionals prefer that by 8 kJ/mol or more, since exact exchange favours it. Other singlet molecules are restricted and untested. r²SCAN has no exact exchange, and usually puts barriers too low. Spin–orbit coupling is left out, but for the levels of free O, OH and halogen atoms, which are from separate first-order PBE0 runs in our DFT code.", "thermal_terms": "Ideal gases at 1 bar, of rigid rotors with unscaled harmonic vibrations, each in one conformer. The entropy of modes under about 100 cm⁻¹ is damped by Grimme's formula. All the methods share these terms.", "rates": "Transition-state theory from the free reactants over each saddle, with Eckart's tunnelling. That is in series with their meeting, as hard spheres 5 Å across, and with the products' parting, by detailed balance with such a meeting (or for a single product, with its falling apart at kT/h). They're forward rates, in the limit of high pressure, with any complex in a steady state. An error of 10 kJ/mol changes one eightfold at 300 °C. The shared entropies' error can be tenfold too, and isn't in the spread."}, "known_errors": ["Against measurements on small molecules, ωB97M-V missed three of our five marks. Its reaction enthalpies are off by 7 kJ/mol on average (8%) in 27 cases with no transition metal, which passed, and by 20 (24%) in 14 with one, which missed. Its 16 rates of abstraction are off threefold on average, which passed. Its 12 other rates are off twentyfold, and their changes between like cases by 106%, which missed. The worst are its only two of transition metals: Ti(NMe2)4 with NH3 is ten million times too slow, for no known reason, and Fe(CO)4 with H2, which changes spin, 20,000 times too fast. Its 20 activation energies are off by 7 kJ/mol (42%), which missed. In that order CCSD(T), which lacks that Ti case, is off by 6%, 16%, elevenfold, eightfold and 21%. Four more cases have no calculated rate. Nearly all the rates are of silanes and germanes, and none is of Mo, W, Ru, Rh or Ir, nor of an exchange between centres, a silylation, an addition to an oxo or a transfer of O.", "In 47 random cases with a rate, most of them small, a separate search from other random starts gave one over ten times higher in 1 (2%), by 300,000 times, and over ten times lower in 2.", "DFT refines only the potential's lowest saddle for a stage, unless that fails. "], "molecules": {"MoH2Cp2": {"spin": "singlet", "reacting_bonds": ["Mo–C 2.22 Å, order 0.54; summed over that group's 5 donor atoms, 2.41"], "charges_e": ["Mo +0.35"], "dipole_D": 1.38, "symmetry_number": 2}, "HCl": {"spin": "singlet", "reacting_bonds": ["H–Cl 1.28 Å, order 0.99"], "dipole_D": 1.26, "symmetry_number": 1}, "MoH2CpCl": {"spin": "singlet", "reacting_bonds": ["Mo–Cl 2.25 Å, order 0.99"], "charges_e": ["Mo +0.41"], "dipole_D": 3.73, "symmetry_number": 1}, "CpH": {"spin": "singlet", "reacting_bonds": ["H–C 1.11 Å, order 0.92"], "dipole_D": 0.49, "symmetry_number": 2}}, "reaction_enthalpy_at_298_K_kJ_mol": {"ωB97M-V": 128.2, "PW6B95-D3(BJ)": 130.9, "PBE0-D3(BJ)": 128.6, "r²SCAN-D4": 116.1, "range": "14.8 kJ/mol, 12% of their mean size", "signs": "agree"}, "of_which_zero_point_kJ_mol": 3.8, "reaction_entropy_at_298_K_J_mol_K": 58.0, "ωB97M-V_reaction_free_energy_at_1_bar_kJ_mol": {"100 °C": 106.6, "200 °C": 100.9, "300 °C": 95.4, "400 °C": 90.1}, "paths": [{"whole_spin": "singlet", "tries": 184, "path": "The lowest found. A lower one may exist.", "stages": [{"imaginary_mode_cm-1": "274i", "enthalpy_over_the_free_reactants_at_298_K_kJ_mol": {"ωB97M-V": 119.1, "PW6B95-D3(BJ)": 107.9, "PBE0-D3(BJ)": 105.9, "r²SCAN-D4": 95.5, "range": "23.6 kJ/mol, 22% of their mean size", "signs": "agree"}, "of_which_zero_point_kJ_mol": 13.8, "entropy_at_298_K_J_mol_K": -140.2, "parting": ["Mo–C 2.21 Å, order 0.70; summed over that group's 5 donor atoms, 2.48", "H–Cl 2.27 Å, order 0.08"], "forming": ["Mo–Cl 3.34 Å, order 0.27", "H–C 1.13 Å, order 0.83"], "charge_on_the_first_reactants_atoms_e": 0.52, "structure_Å": "Mo 0.00 0.00 0.00; C -0.07 -2.15 0.90; H -0.30 -2.37 1.94; C 1.23 -1.89 0.38; H 2.14 -1.88 0.97; C 1.11 -1.62 -1.00; H 1.92 -1.39 -1.69; C -0.29 -1.90 -1.47; H -0.42 -2.72 -2.20; C -1.00 -2.01 -0.15; H -2.08 -2.16 -0.04; C 1.64 1.13 1.06; H 2.40 0.63 1.65; C 0.40 1.62 1.55; H 0.06 1.58 2.58; C -0.29 2.25 0.46; H -1.26 2.73 0.51; C 0.54 2.18 -0.68; H 0.29 2.49 -1.69; C 1.72 1.46 -0.33; H 2.51 1.21 -1.03; H -1.65 0.30 -0.06; H -0.69 -0.18 1.47; Cl 0.50 0.57 -3.25; H -0.64 -0.99 -2.05"}], "lowest_complexes_found": [{"what": "the reactants' complex", "enthalpy_over_the_free_reactants_at_298_K_kJ_mol": {"ωB97M-V": -32.3, "PW6B95-D3(BJ)": -32.6, "PBE0-D3(BJ)": -37.9, "r²SCAN-D4": -36.8, "range": "5.6 kJ/mol, 16% of their mean size", "signs": "agree"}, "entropy_at_298_K_J_mol_K": -126.8, "parting": ["Mo–C 2.23 Å, order 0.54; summed over that group's 5 donor atoms, 2.45", "H–Cl 1.32 Å, order 0.88"], "forming": ["Mo–Cl 3.91 Å, order 0.04", "H–C 2.73 Å, order 0.00"], "charge_on_the_first_reactants_atoms_e": 0.1}]}], "rates": {"°C": [100, 200, 300, 400], "log10_rate_constant_cm3_per_molecule_and_s": {"ωB97M-V": [-30.4, -26.7, -24.3, -22.6], "PW6B95-D3(BJ)": [-28.9, -25.5, -23.3, -21.8], "PBE0-D3(BJ)": [-28.6, -25.3, -23.1, -21.6], "r²SCAN-D4": [-27.1, -24.1, -22.2, -20.8], "range": [3.3, 2.6, 2.1, 1.8]}, "ωB97M-V_log10_chance_per_collision": [-21.0, -17.4, -15.0, -13.4], "ωB97M-V_limited_at_300_°C_by": "a saddle", "ωB97M-V_tunnelling_factor_at_the_highest_saddle": [1.0, 1.0, 1.0, 1.0]}, "run_times": ["search over shapes, conformers and spins, with the learned potential OrbMol-v2, 4 runs (2 to 23 atoms): 10 to 127 s each on 4 vCPUs (AMD EPYC, Intel Xeon).", "ωB97X-D3(BJ) relaxations and vibrations, and single points in four functionals, in PySCF, 2 runs (14 to 23 atoms): 888 to 2,501 s each on 8 vCPUs (AMD EPYC).", "ωB97X-D3(BJ) relaxations and vibrations, and single points in four functionals, in PySCF, 2 runs (2 to 11 atoms): 8 to 154 s each on 4 vCPUs (AMD EPYC).", "search for a reaction's path, with the learned potential OrbMol-v2, 2 runs (25 atoms): 1,191 to 1,288 s each on 16 vCPUs (AMD EPYC, Intel Xeon).", "ωB97X-D3(BJ) saddle search and vibrations, and single points in four functionals, in PySCF (25 atoms): 3,691 s on 8 vCPUs (AMD EPYC).", "ωB97X-D3(BJ) relaxation of a complex, its vibrations, and single points in four functionals, in PySCF (25 atoms): 3,361 s on 8 vCPUs (Intel Xeon)."]}